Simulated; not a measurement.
{"title": "Native point defects in NbSi2", "crystal": {"formula": "NbSi2", "structure": "C40", "space group": "P6_222 (180)", "r²SCAN conventional cell's edges in Å, and its angles": [4.794, 4.794, 6.582, 90.0, 90.0, 120.0]}, "method": "Plane-wave PAW DFT in our DFT code, in a periodic cell of 162 sites, at the perfect crystal's lattice at 0 K, with no spin–orbit coupling or zero-point energy. The learned potential PET-MAD proposed the starting structures, and gives none of the values. Structures and vibrations are r²SCAN's, without spin, with 0.25 eV of Gaussian smearing and k-points about 0.25 Å⁻¹ apart. Energies are single points on an interpolated mesh that is three times as fine, extrapolated from 0.15 eV of smearing to none, each with a search for lower electronic and magnetic states at 0.25 Å⁻¹. PBEsol and RPBE take those structures, scaled to their own volumes of the crystal. The smooth cutoff's middle is 360 eV in r²SCAN and 360 eV in the others. Each energy is corrected to zero pressure, by r²SCAN's stress and bulk modulus.", "lab_check": "This method missed its lab check. The main method differed from the measured values of 12 energies of vacancies' formation and migration by 12% on average; 5 elements' activation energies of self-diffusion by 3% on average; 5 elements' diffusion coefficients at high temperatures by a factor of 6.9 on average (all too low); 7 tracers' activation energies in compounds by 27% on average (5 too high); and 4 tracers' diffusion coefficients in compounds by a factor of 110 on average (all too low). Those are in Al, Co, Cu, Mo, MoSi2, Ni2Si, Ni3Al, NiAl, TiAl and W, and we found no firm value for Ru, Rh or Ir. Only the compounds' tracers were outside our limits. Compounds were taken as exactly stoichiometric, though a slight excess of one element can move their energies by more than these misses.", "our_tests": "In r²SCAN, in five or six crystals of high symmetry, cells of over twice the size moved 24 single defects' formation energies by 2% on average (0.13 eV at most), and 10 vacancies' barriers by 2% (0.08 eV). One of those cells' 9 searches for an interstitial missed its lowest form, by 0.2 eV. Denser k-points moved such energies by under 1% on average, and prefactors by up to threefold. A second search, on another potential, repeated 20 of 20 defects' barriers, and VASP's single points differed on 13 by under 1% on average (0.04 eV at most). A search can still miss a lower form or route. ", "about": "Defects are dilute and in equilibrium, which a real film may be far from at 400 °C or less. All methods take their entropies from r²SCAN's classical harmonic vibrations, with any under 1.0 THz raised to that, and with an even thermal expansion to first order. Electrons' and spins' entropies are left out. A compound's formation energies are effective ones: the slope of the Arrhenius plot of a defect's number at 300 °C, at a fixed composition, which is about zero for the defect that holds an excess. An excess of either element is held in solution, though a real crystal may shed it as another phase. Lengths are in Å, volumes in Å³, charges in e and moments in μB. Directions have three indices. Bader charges are rough, and are left out where the program found their basins unstable.", "search": "Each unlike site's vacancy or antisite was shaken, and an extra atom was tried in the holes and as dumbbells. DFT relaxed the lowest few of each. A compound's vacancy may fall lower by taking in an atom of the other element, which isn't sought here.", "supercell": [[0.0, 0.0, 13.1637], [14.3827, 0.0, 0.0], [7.1914, 12.4558, 0.0]], "perfect crystal, in r²SCAN": {"Si": {"mean Bader charge": -0.45, "mean Bader volume": 15.0}, "Nb": {"mean Bader charge": 0.9, "mean Bader volume": 13.7}}, "sets of far-apart defects that keep the composition, eV": {"the vacancies of one formula unit": {"r²SCAN": 7.23, "PBEsol": 7.51, "RPBE": 6.63}, "one antisite of each kind": {"r²SCAN": 6.88, "PBEsol": 6.59, "RPBE": 6.34}, "Nb's vacancy and interstitial": {"r²SCAN": 8.28, "PBEsol": 8.38, "RPBE": 7.88}, "Si's vacancy and interstitial": {"r²SCAN": 5.57, "PBEsol": 5.91, "RPBE": 5.42}}, "defects": [{"defect": "Nb vacancy", "stoichiometric": {"effective formation energy, eV": {"r²SCAN": 2.41, "PBEsol": 2.5, "RPBE": 2.21}, "log10 of its share of the sites at 400 °C": {"r²SCAN": -17.5, "PBEsol": -18.2, "RPBE": -16.0}}, "0.2 at.% more Nb": {"effective formation energy, eV": {"r²SCAN": 4.77, "PBEsol": 4.74, "RPBE": 4.38}, "log10 of its share of the sites at 400 °C": {"r²SCAN": -32.2, "PBEsol": -32.0, "RPBE": -29.2}}, "0.2 at.% more Si": {"effective formation energy, eV": {"r²SCAN": 0.18, "PBEsol": 0.35, "RPBE": 0.15}, "log10 of its share of the sites at 400 °C": {"r²SCAN": -3.8, "PBEsol": -5.0, "RPBE": -3.6}}, "r²SCAN relaxation volume": -4.6, "in r²SCAN": {"parts": [{"part": "Nb vacancy", "neighbours": {"Si": "4 at 2.47, 4 at 2.65, 2 at 2.82", "Nb": "4 at 3.28"}, "neighbours in the perfect cell": {"Si": "4 at 2.61, 4 at 2.73, 2 at 2.84", "Nb": "4 at 3.25"}, "neighbours' mean Bader charges": {"Si": -0.35, "Nb": 0.87}}]}, "structure": {"elements, in order": "Si108Nb53", "positions": [[2.3866, 2.8375, 3.2849], [13.1123, 3.4866, 5.4752], [15.6239, 3.4842, 1.0972], [14.2897, 1.4359, 3.2119], [3.6435, 0.6605, 5.4788], [1.0633, 0.6968, 1.0817], [2.3963, 2.8375, 9.8666], [13.1825, 3.3532, 12.146], [15.6346, 3.4908, 7.6791], [14.3699, 1.3085, 9.8824], [3.6476, 0.6611, 12.0677], [1.1331, 0.6669, 7.6833], [7.1941, 2.8292, 3.2895], [3.5376, 3.4949, 5.4802], [6.0551, 3.4921, 1.097], [4.7917, 1.3227, 3.2895], [8.4481, 0.6573, 5.4799], [5.9305, 0.6596, 1.0969], [7.1906, 2.8345, 9.8713], [3.5412, 3.4963, 12.0707], [6.0528, 3.4941, 7.6767], [4.7948, 1.3175, 9.8713], [8.4442, 0.6554, 12.0706], [5.9326, 0.6581, 7.6766], [4.7975, 6.988, 3.29], [15.5241, 7.6457, 5.4864], [18.0376, 7.6496, 1.097], [16.7842, 5.4706, 3.2873], [6.0557, 4.8107, 5.4838], [3.5237, 4.8023, 1.0971], [4.7966, 6.991, 9.8738], [15.5269, 7.64, 12.0683], [18.0378, 7.647, 7.681], [16.7807, 5.468, 9.8777], [6.0533, 4.8124, 12.0678], [3.5338, 4.8084, 7.6789], [12.0786, 2.7157, 3.2118], [8.3421, 3.4917, 5.4787], [10.9219, 3.4549, 1.0817], [9.5993, 1.3144, 3.2846], [13.2559, 0.6653, 5.4751], [10.7445, 0.6676, 1.0969], [11.9982, 2.8434, 9.8825], [8.3379, 3.4906, 12.0677], [10.8524, 3.4852, 7.6832], [9.5889, 1.3144, 9.8665], [13.1857, 0.7984, 12.1453], [10.7335, 0.6613, 7.6788], [9.5926, 6.9809, 3.293], [5.9352, 7.6483, 5.4843], [8.4538, 7.6486, 1.097], [7.2065, 5.4586, 3.2848], [10.8536, 4.7957, 5.4803], [8.3555, 4.8006, 1.0894], [9.5881, 6.9866, 9.8728], [5.9334, 7.6632, 12.073], [8.4479, 7.6455, 7.6789], [7.1938, 5.4678, 9.8734], [10.8413, 4.8016, 12.061], [8.332, 4.8088, 7.675], [7.1819, 11.14, 3.2964], [17.9186, 11.7994, 5.4911], [20.4387, 11.8831, 1.1119], [19.1777, 9.6275, 3.29], [8.4476, 8.9623, 5.485], [5.9383, 8.9874, 1.1046], [7.1825, 11.1535, 9.8772], [17.9233, 11.8076, 12.0728], [20.4298, 11.808, 7.6744], [19.1803, 9.6306, 9.8788], [8.4448, 8.9685, 12.0647], [5.9333, 8.9634, 7.6826], [14.3822, 6.9802, 3.2901], [10.7295, 7.6456, 5.485], [13.2389, 7.6201, 1.1048], [11.9953, 5.4677, 3.2967], [15.6412, 4.8086, 5.4913], [13.1215, 4.7243, 1.1122], [14.379, 6.9771, 9.8791], [10.7321, 7.6389, 12.0649], [13.2435, 7.6445, 7.6828], [11.9942, 5.4542, 9.8774], [15.6362, 4.7996, 12.0731], [13.1297, 4.7998, 7.6746], [11.9706, 11.1491, 3.2846], [8.3235, 11.8123, 5.4802], [10.8215, 11.8069, 1.0893], [9.5847, 9.6267, 3.293], [13.2419, 8.9597, 5.4844], [10.7234, 8.9589, 1.0971], [11.9829, 11.1399, 9.8734], [8.3355, 11.8059, 12.061], [10.8448, 11.7991, 7.675], [9.5887, 9.6211, 9.8729], [13.2436, 8.9441, 12.0731], [10.729, 8.9625, 7.6789], [16.7757, 11.1372, 3.287], [13.1213, 11.7973, 5.4836], [15.6532, 11.8052, 1.0969], [14.3797, 9.6197, 3.29], [18.0358, 8.9622, 5.4863], [15.5224, 8.9579, 1.0971], [16.7785, 11.1396, 9.8774], [13.1236, 11.7951, 12.0678], [15.6429, 11.7997, 7.6787], [14.38, 9.6166, 9.874], [18.0328, 8.9673, 12.0681], [15.5217, 8.961, 7.681], [1.198, 2.0744, 5.4829], [2.3774, 0.0224, 3.2774], [13.1841, 2.076, 7.6789], [1.213, 2.0822, 12.0392], [2.397, 0.0007, 9.8668], [3.5996, 2.0798, 1.1008], [5.9928, 2.0761, 5.4835], [7.1844, -0.0023, 3.2886], [3.5959, 2.0767, 7.6774], [5.9927, 2.0758, 12.0681], [7.1874, -0.0008, 9.8716], [15.5866, 6.2292, 1.0932], [3.5984, 6.2309, 5.4861], [4.8015, 4.1543, 3.2889], [15.5819, 6.228, 7.6804], [3.6013, 6.2328, 12.0689], [4.7979, 4.1527, 9.8717], [8.3861, 2.0721, 1.1008], [10.7877, 2.0777, 5.4827], [11.9728, -0.0092, 3.3181], [8.3895, 2.0755, 7.6774], [10.7725, 2.0693, 12.0393], [11.9871, -0.0004, 9.875], [5.9975, 6.2304, 1.0971], [8.3954, 6.2234, 5.4833], [9.6084, 4.1297, 3.2776], [5.9932, 6.2283, 7.6788], [8.3894, 6.232, 12.0668], [9.5883, 4.1512, 9.8668], [17.9734, 10.3783, 1.0932], [5.9923, 10.3803, 5.4908], [7.195, 8.3013, 3.2909], [17.9776, 10.38, 7.6801], [5.9834, 10.4078, 12.08], [7.1899, 8.3108, 9.8744], [10.7987, 6.2079, 1.0971], [13.1849, 6.2276, 5.4911], [14.3957, 4.1609, 3.3186], [10.7878, 6.2266, 7.6789], [13.1936, 6.1996, 12.0804], [14.3808, 4.1522, 9.8753], [8.3787, 10.3993, 1.0969], [10.7817, 10.3846, 5.4832], [11.9823, 8.3063, 3.2909], [8.3891, 10.3813, 7.6789], [10.7875, 10.3754, 12.0669], [11.9868, 8.2969, 9.8746], [13.1796, 10.377, 1.0971], [15.5788, 10.3771, 5.4859], [16.78, 8.3038, 3.2897], [13.1837, 10.3797, 7.6788], [15.5757, 10.3747, 12.069], [16.7796, 8.3038, 9.8741]]}}, {"defect": "Si vacancy", "stoichiometric": {"effective formation energy, eV": {"r²SCAN": 2.41, "PBEsol": 2.5, "RPBE": 2.21}, "log10 of its share of the sites at 400 °C": {"r²SCAN": -17.2, "PBEsol": -17.9, "RPBE": -15.7}}, "0.2 at.% more Nb": {"effective formation energy, eV": {"r²SCAN": 1.23, "PBEsol": 1.38, "RPBE": 1.13}, "log10 of its share of the sites at 400 °C": {"r²SCAN": -9.9, "PBEsol": -11.1, "RPBE": -9.1}}, "0.2 at.% more Si": {"effective formation energy, eV": {"r²SCAN": 3.52, "PBEsol": 3.58, "RPBE": 3.24}, "log10 of its share of the sites at 400 °C": {"r²SCAN": -24.1, "PBEsol": -24.5, "RPBE": -22.0}}, "r²SCAN relaxation volume": -1.0, "in r²SCAN": {"parts": [{"part": "Si vacancy", "neighbours": {"Si": "2 at 2.49, 1 at 2.57, 2 at 2.71, 2 at 3.10", "Nb": "2 at 2.65, 2 at 2.77, 1 at 2.91"}, "neighbours in the perfect cell": {"Si": "2 at 2.56, 1 at 2.63, 2 at 2.84, 2 at 3.16", "Nb": "2 at 2.61, 2 at 2.73, 1 at 2.84"}, "neighbours' mean Bader charges": {"Si": -0.48, "Nb": 0.91}}]}, "structure": {"elements, in order": "Si107Nb54", "positions": [[13.1254, 3.4945, 5.4877], [15.6735, 3.4642, 1.156], [14.4887, 1.3904, 3.2762], [3.6097, 0.7075, 5.4622], [1.1846, 0.7074, 1.1195], [2.3971, 2.8434, 9.8728], [13.1295, 3.4911, 12.0661], [15.646, 3.4983, 7.6822], [14.3831, 1.3143, 9.8682], [3.6442, 0.6651, 12.0692], [1.1501, 0.6653, 7.6763], [7.1806, 2.8225, 3.289], [3.5038, 3.464, 5.4261], [6.0517, 3.4945, 1.094], [4.6885, 1.3903, 3.3054], [8.4466, 0.6585, 5.4875], [5.9163, 0.6659, 1.1176], [7.1874, 2.8335, 9.8726], [3.531, 3.4983, 12.0634], [6.0476, 3.4911, 7.6795], [4.7938, 1.3142, 9.8773], [8.4453, 0.6586, 12.0672], [5.932, 0.6567, 7.6797], [4.7878, 6.9772, 3.2878], [15.5225, 7.6428, 5.481], [18.0373, 7.6428, 1.1009], [16.7798, 5.4043, 3.2908], [6.0366, 4.8055, 5.4979], [3.511, 4.7751, 1.1397], [4.7895, 6.9843, 9.8772], [15.5248, 7.6443, 12.064], [18.0348, 7.6442, 7.6814], [16.7798, 5.47, 9.8728], [6.0453, 4.8117, 12.0687], [3.544, 4.7875, 7.6467], [11.9965, 2.8227, 3.2927], [8.3292, 3.4912, 5.4844], [10.8479, 3.4912, 1.0973], [9.5886, 1.3158, 3.2909], [13.2609, 0.666, 5.4641], [10.7304, 0.6585, 1.0943], [11.9896, 2.8336, 9.8729], [8.3292, 3.4964, 12.0683], [10.8477, 3.4964, 7.6772], [9.5885, 1.3145, 9.8728], [13.245, 0.6566, 12.0658], [10.7317, 0.6587, 7.6783], [9.5885, 6.9814, 3.2909], [5.9322, 7.6444, 5.4846], [8.4477, 7.6444, 1.099], [7.1811, 5.454, 3.2977], [10.8462, 4.8116, 5.4828], [8.3308, 4.8115, 1.0991], [9.5885, 6.9889, 9.8728], [5.9323, 7.6454, 12.0675], [8.4471, 7.6456, 7.6793], [7.1907, 5.4659, 9.8756], [10.8473, 4.8101, 12.0668], [8.3298, 4.8102, 7.6788], [7.1864, 11.1547, 3.2926], [17.9229, 11.8018, 5.4826], [20.4433, 11.8068, 1.0978], [19.1761, 9.6188, 3.2892], [8.4433, 8.9614, 5.4867], [5.936, 8.9639, 1.0991], [7.1931, 11.1401, 9.8741], [17.9176, 11.7971, 12.0662], [20.4335, 11.8031, 7.6749], [19.1764, 9.6194, 9.8735], [8.4491, 8.9657, 12.068], [5.935, 8.9623, 7.6805], [14.3893, 6.9773, 3.294], [10.7293, 7.6444, 5.483], [13.2449, 7.6445, 1.0973], [11.9959, 5.4541, 3.2841], [15.6661, 4.7751, 5.4422], [13.1405, 4.8055, 1.084], [14.3874, 6.9843, 9.8683], [10.7298, 7.6456, 12.0662], [13.2446, 7.6454, 7.6781], [11.9863, 5.4659, 9.87], [15.633, 4.7875, 12.0989], [13.1316, 4.8117, 7.6768], [11.9908, 11.1546, 3.2891], [8.3244, 11.8001, 5.4879], [10.8527, 11.8001, 1.0938], [9.5885, 9.6153, 3.291], [13.2411, 8.9639, 5.4828], [10.7337, 8.9613, 1.0952], [11.9838, 11.1401, 9.8713], [8.3289, 11.8093, 12.078], [10.8481, 11.8093, 7.6675], [9.5884, 9.6226, 9.8727], [13.242, 8.9623, 12.0649], [10.7279, 8.9658, 7.6775], [16.78, 11.1435, 3.2908], [13.1165, 11.8069, 5.484], [15.637, 11.8018, 1.0992], [14.3838, 9.6188, 3.2927], [18.0366, 8.9617, 5.4862], [15.5233, 8.9618, 1.0957], [16.7799, 11.1386, 9.8727], [13.1262, 11.803, 12.0705], [15.6422, 11.7972, 7.6792], [14.3832, 9.6194, 9.8721], [18.0357, 8.9603, 12.0698], [15.5241, 8.9604, 7.6757], [13.1801, 2.0725, 1.0924], [1.1843, 2.0833, 5.5255], [2.3972, -0.0711, 3.2908], [13.1935, 2.0749, 7.6722], [1.1928, 2.0774, 12.0546], [2.3971, -0.0005, 9.8727], [3.61, 2.0831, 1.0563], [5.997, 2.0725, 5.4894], [7.1865, 0.0041, 3.2925], [3.6015, 2.0774, 7.691], [5.9834, 2.0748, 12.0732], [7.1921, -0.0015, 9.8712], [15.5816, 6.2401, 1.096], [3.5955, 6.2399, 5.4857], [4.8297, 4.1602, 3.2941], [15.5844, 6.2266, 7.6699], [3.5925, 6.2266, 12.0757], [4.7946, 4.154, 9.8708], [8.3962, 2.0784, 1.0968], [10.7809, 2.0784, 5.4849], [11.9906, 0.0041, 3.2893], [8.3931, 2.0765, 7.6817], [10.7839, 2.0765, 12.0638], [11.9849, -0.0015, 9.8742], [5.9896, 6.2271, 1.0973], [8.3914, 6.227, 5.4851], [9.5886, 4.1493, 3.2909], [5.9923, 6.2297, 7.6831], [8.3899, 6.2277, 12.0664], [9.5885, 4.1492, 9.8728], [17.9822, 10.385, 1.0967], [5.9876, 10.3775, 5.4856], [7.1904, 8.303, 3.2911], [17.9814, 10.3831, 7.6788], [5.9914, 10.3798, 12.0671], [7.1908, 8.3034, 9.8749], [10.7857, 6.227, 1.0968], [13.1875, 6.2271, 5.4846], [14.3474, 4.1604, 3.2876], [10.7871, 6.2278, 7.6793], [13.1846, 6.2297, 12.0625], [14.3824, 4.154, 9.8748], [8.3938, 10.3834, 1.1027], [10.7833, 10.3835, 5.4792], [11.9866, 8.303, 3.2909], [8.389, 10.379, 7.6784], [10.788, 10.3788, 12.0671], [11.9861, 8.3034, 9.8706], [13.1895, 10.3775, 1.0961], [15.5777, 10.385, 5.485], [16.7799, 8.2919, 3.291], [13.1856, 10.3799, 7.6784], [15.5784, 10.3831, 12.0666], [16.7798, 8.3034, 9.8727]]}}, {"defect": "Nb on Si's site", "stoichiometric": {"effective formation energy, eV": {"r²SCAN": 3.55, "PBEsol": 3.36, "RPBE": 3.25}, "log10 of its share of the sites at 400 °C": {"r²SCAN": -24.7, "PBEsol": -23.3, "RPBE": -22.5}}, "0.2 at.% more Nb": {"effective formation energy, eV": {"r²SCAN": 0.0, "PBEsol": 0.0, "RPBE": 0.0}, "log10 of its share of the sites at 400 °C": {"r²SCAN": -2.7, "PBEsol": -2.7, "RPBE": -2.7}}, "0.2 at.% more Si": {"effective formation energy, eV": {"r²SCAN": 6.89, "PBEsol": 6.59, "RPBE": 6.35}, "log10 of its share of the sites at 400 °C": {"r²SCAN": -45.2, "PBEsol": -43.1, "RPBE": -41.2}}, "r²SCAN relaxation volume": 8.4, "in r²SCAN": {"parts": [{"part": "Nb on Si's site", "neighbours": {"Si": "2 at 2.66, 2 at 2.75, 1 at 2.80, 2 at 3.20, 2 at 3.21", "Nb": "2 at 2.69, 1 at 2.76, 2 at 2.84"}, "Bader charge": 0.7, "Bader volume": 14.3}]}, "structure": {"elements, in order": "Si107Nb55", "positions": [[13.1247, 3.4917, 5.4919], [15.6069, 3.5084, 1.0409], [14.3937, 1.3259, 3.317], [3.6227, 0.7075, 5.4785], [1.1715, 0.7075, 1.1033], [2.3972, 2.8468, 9.8728], [13.1203, 3.4877, 12.0598], [15.6503, 3.5156, 7.7131], [14.3789, 1.3142, 9.874], [3.6608, 0.6396, 12.0285], [1.1336, 0.6396, 7.7171], [7.1936, 2.8328, 3.29], [3.5696, 3.5083, 5.5405], [6.0522, 3.4917, 1.09], [4.783, 1.3262, 3.265], [8.4469, 0.658, 5.4854], [5.9446, 0.6515, 1.085], [7.1954, 2.8349, 9.8704], [3.5266, 3.5156, 12.0326], [6.0565, 3.4876, 7.6858], [4.7981, 1.3143, 9.8716], [8.4489, 0.6589, 12.0641], [5.9294, 0.6546, 7.6778], [4.7966, 6.992, 3.2951], [15.5171, 7.6537, 5.4849], [18.0425, 7.6538, 1.0971], [16.7798, 5.4941, 3.2911], [6.0619, 4.8096, 5.5096], [3.5251, 4.7836, 1.1207], [4.7919, 6.9895, 9.8803], [15.5226, 7.6533, 12.0617], [18.037, 7.6532, 7.684], [16.7799, 5.4837, 9.8727], [6.053, 4.8112, 12.0671], [3.5339, 4.8177, 7.6864], [11.9833, 2.8329, 3.2919], [8.3365, 3.4926, 5.4854], [10.8404, 3.4927, 1.0965], [9.5885, 1.3195, 3.291], [13.2324, 0.6514, 5.4971], [10.7301, 0.6581, 1.0966], [11.9816, 2.8349, 9.8751], [8.329, 3.4916, 12.0654], [10.848, 3.4916, 7.6802], [9.5885, 1.3164, 9.8728], [13.2475, 0.6546, 12.0678], [10.728, 0.6589, 7.6815], [9.5885, 6.9863, 3.291], [5.9373, 7.6461, 5.4888], [8.4441, 7.6448, 1.0977], [7.1902, 5.4663, 3.2943], [10.8473, 4.8099, 5.4869], [8.3297, 4.8099, 1.0951], [9.5885, 6.9866, 9.8728], [5.9346, 7.643, 12.0696], [8.448, 7.6414, 7.6803], [7.1937, 5.4664, 9.8753], [10.843, 4.8092, 12.0662], [8.3339, 4.8092, 7.6795], [7.1811, 11.1373, 3.2925], [17.9169, 11.7984, 5.4857], [20.4339, 11.7996, 1.0965], [19.1766, 9.623, 3.2907], [8.4476, 8.9632, 5.4884], [5.9378, 8.963, 1.0994], [7.1926, 11.1353, 9.8813], [17.9176, 11.7964, 12.0677], [20.4304, 11.7912, 7.6916], [19.1775, 9.6199, 9.8763], [8.4491, 8.9623, 12.067], [5.9367, 8.9636, 7.6842], [14.3803, 6.9921, 3.2869], [10.7328, 7.6448, 5.4843], [13.2397, 7.6462, 1.0931], [11.9867, 5.4662, 3.2877], [15.6518, 4.7834, 5.4614], [13.115, 4.8097, 1.0723], [14.3851, 6.9895, 9.8654], [10.729, 7.6414, 12.0653], [13.2424, 7.643, 7.676], [11.9833, 5.4664, 9.8704], [15.6431, 4.8179, 12.059], [13.124, 4.8112, 7.6786], [11.9959, 11.1374, 3.2894], [8.3176, 11.7953, 5.5082], [10.8594, 11.7953, 1.0737], [9.5884, 9.6187, 3.291], [13.2392, 8.963, 5.4826], [10.7294, 8.9632, 1.0936], [11.9844, 11.1354, 9.8644], [8.3318, 11.7991, 12.0712], [10.8452, 11.7991, 7.6744], [9.5885, 9.6161, 9.8728], [13.2403, 8.9637, 12.0615], [10.7279, 8.9623, 7.6787], [16.7798, 11.1444, 3.291], [13.1257, 11.7996, 5.4855], [15.6428, 11.7985, 1.0962], [14.3831, 9.6231, 3.2914], [18.035, 8.9676, 5.4866], [15.5246, 8.9676, 1.0955], [16.7799, 11.1391, 9.8728], [13.1294, 11.7912, 12.0541], [15.642, 11.7964, 7.6779], [14.3822, 9.6199, 9.8694], [18.0372, 8.965, 12.069], [15.5225, 8.965, 7.6767], [13.1708, 2.0714, 1.0911], [1.1566, 2.065, 5.5975], [2.3972, -0.0622, 3.291], [13.1828, 2.074, 7.6909], [1.1979, 2.0714, 12.0398], [2.3971, -0.0105, 9.8728], [3.6376, 2.0648, 0.9844], [6.0062, 2.0714, 5.4908], [7.1871, 0.0059, 3.2894], [3.5963, 2.0714, 7.7056], [5.9942, 2.0739, 12.0547], [7.1951, -0.0033, 9.8668], [15.5846, 6.2428, 1.0867], [3.5924, 6.2427, 5.4953], [4.8219, 4.1667, 3.3238], [15.5851, 6.2339, 7.6727], [3.5918, 6.2339, 12.073], [4.7985, 4.161, 9.868], [8.3938, 2.0766, 1.0958], [10.7832, 2.0766, 5.4861], [11.9899, 0.0059, 3.2926], [8.3891, 2.0746, 7.6774], [10.7878, 2.0746, 12.0682], [11.9819, -0.0033, 9.8788], [5.9903, 6.2267, 1.0984], [8.3945, 6.2278, 5.486], [9.5885, 4.1547, 3.291], [5.992, 6.2281, 7.6857], [8.3903, 6.227, 12.0663], [9.5885, 4.1529, 9.8728], [17.9812, 10.3849, 1.0996], [5.9872, 10.3773, 5.4873], [7.191, 8.3081, 3.2935], [17.9826, 10.3824, 7.6818], [5.9948, 10.3767, 12.0697], [7.1906, 8.3005, 9.8758], [10.7825, 6.2278, 1.096], [13.1867, 6.2266, 5.4836], [14.355, 4.1668, 3.2581], [10.7867, 6.227, 7.6794], [13.185, 6.2281, 12.0599], [14.3785, 4.161, 9.8776], [8.3837, 10.3795, 1.0944], [10.7932, 10.3794, 5.4876], [11.986, 8.3082, 3.2885], [8.3885, 10.3722, 7.6852], [10.7885, 10.3722, 12.0605], [11.9864, 8.3005, 9.8698], [13.1898, 10.3773, 1.0947], [15.5785, 10.3848, 5.4824], [16.7798, 8.2988, 3.291], [13.1822, 10.3767, 7.676], [15.5771, 10.3824, 12.0639], [16.7799, 8.3077, 9.8729], [2.3967, 2.6973, 3.2905]]}}, {"defect": "Si on Nb's site", "stoichiometric": {"effective formation energy, eV": {"r²SCAN": 3.34, "PBEsol": 3.23, "RPBE": 3.08}, "log10 of its share of the sites at 400 °C": {"r²SCAN": -23.3, "PBEsol": -22.5, "RPBE": -21.4}}, "0.2 at.% more Nb": {"effective formation energy, eV": {"r²SCAN": 6.88, "PBEsol": 6.59, "RPBE": 6.34}, "log10 of its share of the sites at 400 °C": {"r²SCAN": -45.3, "PBEsol": -43.1, "RPBE": -41.2}}, "0.2 at.% more Si": {"effective formation energy, eV": {"r²SCAN": -0.01, "PBEsol": 0.0, "RPBE": -0.01}, "log10 of its share of the sites at 400 °C": {"r²SCAN": -2.7, "PBEsol": -2.7, "RPBE": -2.7}}, "r²SCAN relaxation volume": 0.7, "in r²SCAN": {"parts": [{"part": "Si on Nb's site", "neighbours": {"Si": "1 at 2.37, 2 at 2.51, 2 at 2.55, 2 at 2.83", "Nb": "2 at 2.77"}, "Bader charge": -0.14, "Bader volume": 14.7}], "other atoms far off any site, with that distance": [["Si", 0.75]]}, "structure": {"elements, in order": "Si109Nb53", "positions": [[2.4425, 2.8244, 3.3139], [13.12, 3.4871, 5.4667], [15.8933, 3.6399, 1.0973], [14.3107, 1.3201, 3.2891], [3.6502, 0.6593, 5.4889], [1.231, 0.6289, 1.0728], [2.3868, 2.8353, 9.883], [13.0924, 3.4283, 12.0687], [15.6384, 3.4932, 7.679], [14.3739, 1.3148, 9.8907], [3.6558, 0.6606, 12.0691], [1.1342, 0.6665, 7.6841], [7.1996, 2.8273, 3.2953], [3.5469, 3.4967, 5.4916], [6.069, 3.4939, 1.0987], [4.7991, 1.3133, 3.2977], [8.44, 0.6525, 5.486], [5.9483, 0.6615, 1.0959], [7.1884, 2.8346, 9.8696], [3.5461, 3.5133, 12.0679], [6.0504, 3.4948, 7.6787], [4.7894, 1.3197, 9.8735], [8.4382, 0.6533, 12.0674], [5.9269, 0.6565, 7.6791], [4.8061, 6.9902, 3.2955], [15.5234, 7.6401, 5.4842], [18.0461, 7.6606, 1.0952], [16.8018, 5.4664, 3.29], [6.0608, 4.8106, 5.4893], [3.6423, 4.8706, 1.097], [4.7989, 6.9954, 9.8684], [15.5222, 7.651, 12.06], [18.0371, 7.6448, 7.679], [16.7867, 5.4751, 9.8663], [6.0593, 4.8186, 12.0622], [3.5337, 4.8083, 7.679], [12.0181, 2.6961, 3.2516], [8.3396, 3.4907, 5.4807], [10.8434, 3.4272, 1.0696], [9.5828, 1.2999, 3.2947], [13.2257, 0.6473, 5.5121], [10.7199, 0.653, 1.097], [11.9675, 2.8263, 9.8457], [8.3315, 3.4918, 12.0623], [10.8461, 3.489, 7.6766], [9.5746, 1.31, 9.8627], [13.1382, 0.7559, 12.1054], [10.721, 0.6541, 7.6788], [9.5932, 6.9752, 3.2905], [5.9379, 7.6457, 5.4866], [8.4513, 7.647, 1.0969], [7.2096, 5.4598, 3.29], [10.8503, 4.7928, 5.4807], [8.3532, 4.8, 1.0906], [9.5856, 6.9897, 9.8696], [5.9357, 7.6654, 12.0676], [8.4443, 7.6434, 7.6788], [7.1927, 5.4715, 9.8711], [10.8274, 4.8048, 12.0566], [8.3269, 4.81, 7.6748], [7.1779, 11.1261, 3.3008], [17.9077, 11.7892, 5.4948], [20.3758, 11.8295, 1.1241], [19.1757, 9.6215, 3.2953], [8.4492, 8.9587, 5.488], [5.9367, 8.9858, 1.1033], [7.1784, 11.152, 9.877], [17.9026, 11.8006, 12.0629], [20.43, 11.8006, 7.6811], [19.1779, 9.629, 9.877], [8.44, 8.9718, 12.067], [5.9317, 8.9586, 7.6829], [14.386, 6.9878, 3.2887], [10.7344, 7.6441, 5.4825], [13.2577, 7.6492, 1.0936], [12.0052, 5.4403, 3.3018], [15.6348, 4.8017, 5.4749], [13.1465, 4.9037, 1.1214], [14.3813, 6.9834, 9.8689], [10.7313, 7.6419, 12.0672], [13.2407, 7.6418, 7.6769], [11.9884, 5.4578, 9.8676], [15.6522, 4.8543, 12.0443], [13.1298, 4.8011, 7.6735], [11.9799, 11.14, 3.2936], [8.3238, 11.8055, 5.4899], [10.8561, 11.8086, 1.1003], [9.5871, 9.6245, 3.2904], [13.238, 8.9564, 5.484], [10.7253, 8.9599, 1.097], [11.978, 11.1381, 9.8736], [8.3167, 11.8281, 12.0559], [10.841, 11.7981, 7.6808], [9.5896, 9.626, 9.8751], [13.2403, 8.9566, 12.064], [10.7283, 8.9621, 7.6789], [16.7709, 11.133, 3.2901], [13.1216, 11.7956, 5.4892], [15.6481, 11.8022, 1.0969], [14.3789, 9.6175, 3.293], [18.0349, 8.9604, 5.4881], [15.5329, 8.9723, 1.0982], [16.7702, 11.1349, 9.8715], [13.1211, 11.7953, 12.0647], [15.635, 11.7951, 7.6787], [14.3786, 9.6177, 9.8684], [18.0337, 8.973, 12.0623], [15.5175, 8.9569, 7.6786], [13.8372, 2.4525, 1.0965], [1.1969, 2.0744, 5.4786], [2.3832, 0.0097, 3.2948], [13.1853, 2.0769, 7.6788], [1.1704, 2.1228, 12.1092], [2.3914, 0.0015, 9.8761], [3.6352, 2.093, 1.0959], [5.9945, 2.0751, 5.4869], [7.184, -0.0096, 3.2928], [3.5905, 2.0778, 7.6817], [5.9909, 2.0789, 12.0662], [7.1822, -0.0017, 9.8717], [15.616, 6.2534, 1.0982], [3.5951, 6.2283, 5.4851], [4.8149, 4.1547, 3.299], [15.5802, 6.2229, 7.6761], [3.6081, 6.2441, 12.0587], [4.7937, 4.1512, 9.8728], [8.3815, 2.0681, 1.0985], [10.7781, 2.0704, 5.4917], [11.9647, -0.0143, 3.3336], [8.3848, 2.0743, 7.6762], [10.7637, 2.0645, 12.0238], [11.9759, -0.005, 9.8658], [6.0165, 6.2414, 1.097], [8.3995, 6.223, 5.4832], [9.611, 4.1246, 3.2771], [5.9917, 6.2276, 7.6789], [8.3908, 6.2333, 12.0666], [9.5832, 4.156, 9.862], [17.9677, 10.3762, 1.0953], [5.994, 10.3736, 5.4955], [7.197, 8.3019, 3.291], [17.9741, 10.3766, 7.6813], [5.9802, 10.4127, 12.0805], [7.1915, 8.3145, 9.8744], [10.803, 6.1943, 1.0982], [13.1829, 6.2224, 5.4816], [14.4099, 4.1042, 3.2487], [10.7854, 6.2248, 7.6749], [13.1853, 6.2108, 12.0628], [14.3799, 4.1511, 9.8795], [8.369, 10.41, 1.0956], [10.7805, 10.3827, 5.4831], [11.9866, 8.2946, 3.285], [8.3863, 10.3803, 7.6827], [10.7793, 10.3849, 12.0726], [11.9845, 8.2967, 9.8746], [13.1825, 10.3787, 1.097], [15.5755, 10.3731, 5.4858], [16.7819, 8.3009, 3.2916], [13.1789, 10.377, 7.6788], [15.5691, 10.3779, 12.0649], [16.7795, 8.3058, 9.8709]]}}, {"defect": "Nb interstitial", "stoichiometric": {"effective formation energy, eV": {"r²SCAN": 5.87, "PBEsol": 5.88, "RPBE": 5.67}, "log10 of its share of the sites at 400 °C": {"r²SCAN": -41.0, "PBEsol": -41.1, "RPBE": -39.5}}, "0.2 at.% more Nb": {"effective formation energy, eV": {"r²SCAN": 3.5, "PBEsol": 3.64, "RPBE": 3.5}, "log10 of its share of the sites at 400 °C": {"r²SCAN": -26.4, "PBEsol": -27.4, "RPBE": -26.3}}, "0.2 at.% more Si": {"effective formation energy, eV": {"r²SCAN": 8.1, "PBEsol": 8.03, "RPBE": 7.73}, "log10 of its share of the sites at 400 °C": {"r²SCAN": -54.8, "PBEsol": -54.3, "RPBE": -52.0}}, "r²SCAN relaxation volume": 22.9, "in r²SCAN": {"parts": [{"part": "Nb interstitial", "neighbours": {"Si": "2 at 2.39, 4 at 2.73", "Nb": "2 at 2.58"}, "Bader charge": 0.51, "Bader volume": 14.4}], "dumbbell": "Nb and Si share Si's site, 2.39 Å apart along about ⟨2-12⟩.", "other atoms far off any site, with that distance": [["Si", 1.18], ["Si", 1.18]]}, "structure": {"elements, in order": "Si108Nb55", "positions": [[13.0857, 3.4907, 5.521], [14.7426, 3.9395, 0.4716], [14.3562, 1.3225, 3.3148], [3.6874, 0.5532, 5.6058], [1.1589, 0.6384, 1.073], [2.3943, 2.8442, 9.8739], [13.0182, 3.47, 11.9457], [15.6487, 3.4957, 7.6776], [14.388, 1.3273, 9.8754], [3.6715, 0.622, 12.0305], [1.1468, 0.6683, 7.6762], [7.2045, 2.8392, 3.2986], [3.5865, 3.6557, 5.6871], [6.0826, 3.4921, 1.091], [5.0439, 1.1167, 3.1537], [8.4485, 0.656, 5.4946], [6.0745, 0.5821, 1.0114], [7.1962, 2.8315, 9.8689], [3.5542, 3.472, 12.0646], [6.0581, 3.4885, 7.6855], [4.8079, 1.3093, 9.8696], [8.459, 0.6457, 12.0586], [5.9428, 0.652, 7.678], [4.7906, 6.9906, 3.2902], [15.521, 7.6545, 5.4917], [18.0416, 7.644, 1.0976], [16.7322, 5.4702, 3.3206], [6.0611, 4.8107, 5.4853], [3.5628, 4.7696, 1.0671], [4.8106, 7.0066, 9.8748], [15.5183, 7.6543, 12.0663], [18.0454, 7.6695, 7.6767], [16.8287, 5.5234, 9.8123], [6.0597, 4.8129, 12.0598], [3.5602, 4.8801, 7.7392], [11.9376, 2.8558, 3.3131], [8.3136, 3.4881, 5.4913], [10.7641, 3.4734, 1.0939], [9.5875, 1.3083, 3.2988], [13.2377, 0.6668, 5.4944], [10.7372, 0.6569, 1.0961], [11.9512, 2.8088, 9.8229], [8.325, 3.4931, 12.0645], [10.8291, 3.4962, 7.6774], [9.5861, 1.3105, 9.8712], [13.2585, 0.6579, 12.0666], [10.7295, 0.6537, 7.6811], [9.5547, 7.0115, 3.297], [5.9305, 7.6542, 5.4879], [8.4136, 7.6619, 1.0926], [7.1783, 5.4778, 3.2912], [10.7986, 4.8066, 5.5158], [8.3191, 4.815, 1.0961], [9.5808, 6.9925, 9.8734], [5.945, 7.653, 12.0705], [8.4424, 7.6511, 7.6811], [7.1897, 5.4726, 9.8734], [10.8143, 4.8234, 12.0609], [8.3255, 4.8108, 7.6828], [7.195, 11.147, 3.285], [17.9256, 11.7999, 5.4867], [20.4389, 11.8045, 1.1028], [19.1793, 9.6253, 3.2918], [8.4396, 8.9683, 5.4918], [5.9376, 8.9665, 1.0961], [7.1959, 11.15, 9.8699], [17.9297, 11.793, 12.0597], [20.4409, 11.8069, 7.6817], [19.1819, 9.633, 9.8748], [8.4475, 8.9681, 12.0649], [5.9428, 8.9728, 7.6768], [14.3658, 7.0137, 3.2968], [10.7125, 7.6486, 5.4929], [13.2395, 7.6587, 1.0892], [11.8497, 5.5516, 3.3764], [15.6126, 4.8141, 5.4869], [12.8281, 4.9264, 1.2341], [14.3747, 6.9907, 9.866], [10.7265, 7.6446, 12.057], [13.2367, 7.648, 7.6826], [11.9758, 5.4726, 9.8736], [15.7554, 4.9336, 11.8644], [13.1125, 4.8185, 7.6819], [12.0088, 11.0585, 3.294], [8.3233, 11.8113, 5.485], [10.8872, 11.7661, 1.0748], [9.5832, 9.6271, 3.2918], [13.2453, 8.9563, 5.487], [10.7221, 8.9571, 1.0891], [11.9958, 11.1264, 9.8741], [8.3414, 11.7975, 12.0572], [10.8395, 11.7545, 7.7286], [9.5839, 9.6188, 9.8706], [13.2467, 8.9438, 12.0602], [10.7245, 8.9571, 7.6804], [16.8115, 11.1172, 3.2952], [13.1528, 11.7772, 5.4906], [15.6776, 11.7803, 1.0908], [14.3932, 9.612, 3.2918], [18.0379, 8.9752, 5.481], [15.5377, 8.9554, 1.0966], [16.7875, 11.1368, 9.8705], [13.146, 11.7551, 12.0357], [15.6479, 11.7936, 7.6781], [14.3862, 9.6155, 9.8688], [18.0461, 8.9629, 12.0637], [15.5272, 8.9628, 7.6782], [3.232, 2.2813, 3.9163], [13.1309, 2.0894, 1.1021], [1.2096, 2.1056, 5.4788], [2.4356, -0.0395, 3.2858], [13.1929, 2.0772, 7.6747], [1.2187, 2.1003, 12.0728], [2.3937, 0.0082, 9.8768], [3.8054, 1.9857, 1.0379], [5.973, 2.0638, 5.4812], [7.2435, -0.058, 3.3003], [3.6111, 2.0736, 7.7124], [6.0024, 2.0674, 12.0536], [7.2006, -0.0131, 9.8642], [15.5785, 6.2275, 1.0962], [3.59, 6.2399, 5.4854], [4.7956, 4.1492, 3.2915], [15.5775, 6.2351, 7.671], [3.6089, 6.2288, 12.0661], [4.8022, 4.1522, 9.8804], [8.4047, 2.0703, 1.0943], [10.7688, 2.0746, 5.4948], [11.9989, 0.0092, 3.2966], [8.3865, 2.0737, 7.6781], [10.7836, 2.0786, 12.0622], [11.9923, 0.0061, 9.8742], [5.9806, 6.2226, 1.0934], [8.3775, 6.2326, 5.4906], [9.5543, 4.1563, 3.3034], [5.9959, 6.2347, 7.6801], [8.3812, 6.2338, 12.0672], [9.5813, 4.1483, 9.8701], [17.9923, 10.3793, 1.0921], [5.9959, 10.3901, 5.4819], [7.1842, 8.3156, 3.2958], [17.9859, 10.3848, 7.6792], [6.0001, 10.3875, 12.0696], [7.1918, 8.3128, 9.8724], [10.7109, 6.244, 1.0876], [13.172, 6.2321, 5.4979], [14.1998, 4.2885, 3.35], [10.771, 6.2294, 7.6874], [13.1836, 6.2046, 12.0703], [14.3728, 4.164, 9.839], [8.3914, 10.3959, 1.0913], [10.7912, 10.3782, 5.4894], [11.9735, 8.3137, 3.2935], [8.3918, 10.3887, 7.6774], [10.795, 10.3633, 12.0568], [11.9852, 8.2998, 9.8734], [13.2052, 10.3523, 1.0844], [15.5908, 10.3753, 5.4844], [16.7815, 8.2906, 3.2944], [13.1845, 10.3718, 7.6815], [15.5915, 10.3713, 12.061], [16.7841, 8.3099, 9.8715], [1.766, 3.0588, 2.1941]]}}, {"defect": "Si interstitial", "stoichiometric": {"effective formation energy, eV": {"r²SCAN": 3.16, "PBEsol": 3.4, "RPBE": 3.21}, "log10 of its share of the sites at 400 °C": {"r²SCAN": -22.4, "PBEsol": -24.3, "RPBE": -22.8}}, "0.2 at.% more Nb": {"effective formation energy, eV": {"r²SCAN": 4.34, "PBEsol": 4.53, "RPBE": 4.29}, "log10 of its share of the sites at 400 °C": {"r²SCAN": -29.7, "PBEsol": -31.1, "RPBE": -29.4}}, "0.2 at.% more Si": {"effective formation energy, eV": {"r²SCAN": 2.05, "PBEsol": 2.33, "RPBE": 2.18}, "log10 of its share of the sites at 400 °C": {"r²SCAN": -15.6, "PBEsol": -17.7, "RPBE": -16.6}}, "r²SCAN relaxation volume": 17.5, "in r²SCAN": {"parts": [{"part": "Si interstitial", "neighbours": {"Si": "4 at 2.23", "Nb": "4 at 2.65"}}]}, "structure": {"elements, in order": "Si109Nb54", "positions": [[2.3994, 2.8352, 3.2826], [11.9862, 4.1514, 4.388], [15.6558, 3.4981, 1.0928], [14.3802, 1.3214, 3.2864], [3.6565, 0.6512, 5.4875], [1.1477, 0.6523, 1.0969], [2.4094, 2.825, 9.8877], [13.1276, 3.4826, 12.0376], [15.6868, 3.4943, 7.712], [14.3971, 1.3045, 9.884], [3.656, 0.658, 12.0674], [1.1395, 0.6468, 7.6851], [7.1721, 2.8241, 3.2712], [3.5632, 3.4887, 5.4873], [6.0445, 3.4922, 1.0913], [4.7879, 1.3146, 3.288], [8.4291, 0.6473, 5.5045], [5.9306, 0.6572, 1.0952], [7.1849, 2.8344, 9.8753], [3.5402, 3.4954, 12.0679], [6.0385, 3.486, 7.6825], [4.7955, 1.315, 9.8751], [8.4442, 0.6531, 12.064], [5.9316, 0.6555, 7.6806], [4.801, 6.9893, 3.2879], [15.5426, 7.6572, 5.5045], [18.0409, 7.6462, 1.0951], [16.7995, 5.4797, 3.2711], [6.0255, 4.8156, 5.4874], [3.5443, 4.8113, 1.0912], [4.7926, 6.989, 9.875], [15.5267, 7.6504, 12.064], [18.0394, 7.6488, 7.6805], [16.786, 5.4695, 9.8753], [6.0482, 4.8082, 12.068], [3.55, 4.8183, 7.6825], [11.6867, 2.4317, 2.9929], [8.2441, 3.4593, 5.4635], [10.8051, 3.5402, 1.027], [9.5147, 1.2578, 3.3121], [13.2399, 0.6629, 5.489], [10.7046, 0.6176, 1.0635], [11.9941, 2.8282, 9.9018], [8.3237, 3.4919, 12.0618], [10.8655, 3.436, 7.7485], [9.5831, 1.3106, 9.8776], [13.2455, 0.6394, 12.0552], [10.7164, 0.647, 7.6828], [9.5911, 6.9832, 3.2866], [5.9322, 7.653, 5.4875], [8.4409, 7.6514, 1.097], [7.1895, 5.4685, 3.2827], [10.347, 4.7539, 5.7823], [8.3155, 4.8053, 1.0929], [9.5737, 6.9994, 9.8842], [5.9323, 7.6454, 12.0674], [8.4489, 7.6576, 7.6851], [7.1788, 5.479, 9.8877], [10.8433, 4.8212, 12.0375], [8.2845, 4.8101, 7.712], [7.1973, 11.1335, 3.2909], [17.9193, 11.7959, 5.4929], [20.4446, 11.792, 1.0904], [19.1823, 9.6149, 3.2882], [8.4462, 8.9704, 5.4848], [5.9362, 8.9623, 1.0945], [7.1927, 11.1352, 9.8726], [17.9228, 11.7813, 12.0515], [20.4352, 11.7883, 7.6787], [19.1757, 9.6187, 9.8719], [8.4454, 8.9654, 12.0667], [5.9355, 8.9638, 7.6812], [14.4568, 7.0458, 3.3123], [10.7313, 7.6415, 5.4895], [13.2664, 7.6859, 1.064], [12.2833, 5.8723, 2.9938], [15.7277, 4.8453, 5.4633], [13.1659, 4.7638, 1.0275], [14.3878, 6.9932, 9.8776], [10.7253, 7.6642, 12.0554], [13.2545, 7.6574, 7.6828], [11.9769, 5.4758, 9.9019], [15.6472, 4.8116, 12.0617], [13.1053, 4.8684, 7.7486], [11.9806, 11.1451, 3.2884], [8.3338, 11.7898, 5.4848], [10.8437, 11.797, 1.0946], [9.5828, 9.6265, 3.2911], [13.2439, 8.9643, 5.4932], [10.7184, 8.9672, 1.0909], [11.9863, 11.141, 9.872], [8.3341, 11.7939, 12.0667], [10.8442, 11.7964, 7.6812], [9.5867, 9.6245, 9.8728], [13.2397, 8.978, 12.0519], [10.7273, 8.9718, 7.6789], [16.7717, 11.1144, 3.2884], [13.1209, 11.7931, 5.4879], [15.6264, 11.7904, 1.0932], [14.3914, 9.6453, 3.2885], [18.042, 8.967, 5.4877], [15.5361, 8.9689, 1.0932], [16.7765, 11.1376, 9.8714], [13.125, 11.7993, 12.0645], [15.635, 11.7924, 7.6845], [14.3856, 9.622, 9.8716], [18.0374, 8.9599, 12.0643], [15.5273, 8.9676, 7.6844], [-0.7574, 3.5509, 5.7828], [13.2099, 2.0678, 1.0512], [1.2485, 2.0543, 5.4912], [2.3958, -0.0052, 3.2877], [13.1781, 2.0498, 7.7243], [1.1992, 2.0745, 12.0703], [2.4007, -0.0036, 9.876], [3.596, 2.0766, 1.094], [5.9804, 2.0719, 5.4849], [7.1816, -0.0087, 3.291], [3.5998, 2.0766, 7.6833], [5.9941, 2.0747, 12.0686], [7.1909, 0.0017, 9.8709], [15.5873, 6.2321, 1.0901], [3.6084, 6.2323, 5.4848], [4.7945, 4.1519, 3.2876], [15.588, 6.2311, 7.6855], [3.5943, 6.2288, 12.0685], [4.7941, 4.1519, 9.8765], [8.384, 2.0714, 1.09], [10.7637, 2.0767, 5.5038], [11.9798, -0.0541, 3.284], [8.3832, 2.0731, 7.6856], [10.785, 2.0693, 12.0656], [11.9862, -0.0012, 9.8688], [5.9927, 6.2269, 1.094], [8.3401, 6.2502, 5.4915], [9.5773, 4.1317, 3.2719], [5.9887, 6.2277, 7.6835], [8.3891, 6.229, 12.0705], [9.5817, 4.1537, 9.8737], [17.976, 10.3763, 1.0922], [5.9983, 10.3787, 5.488], [7.193, 8.3092, 3.2878], [17.9775, 10.3803, 7.6816], [5.994, 10.3746, 12.0633], [7.1875, 8.3075, 9.876], [10.7609, 6.2356, 1.0513], [13.2076, 6.2279, 5.5038], [14.3943, 4.1724, 3.2719], [10.7931, 6.2546, 7.7245], [13.1858, 6.2344, 12.0658], [14.3892, 4.1504, 9.8736], [8.39, 10.3797, 1.0978], [10.7819, 10.3814, 5.4881], [11.9916, 8.3581, 3.2849], [8.3898, 10.38, 7.678], [10.7857, 10.3846, 12.0635], [11.9847, 8.3052, 9.8691], [13.1866, 10.383, 1.0925], [15.5815, 10.3801, 5.4881], [16.79, 8.3126, 3.2908], [13.1849, 10.3798, 7.6818], [15.5812, 10.3796, 12.063], [16.7799, 8.3021, 9.8708]]}}], "run_times": ["r²SCAN relaxation of the crystal, and its stresses in each functional, in our DFT code (9 atoms): 58 s on 16 vCPUs (AMD EPYC).", "r²SCAN relaxation in our DFT code (162 atoms): 20 s on 16 vCPUs (AMD EPYC).", "r²SCAN single point, with a search for lower electronic states, in our DFT code, 7 runs (161 to 163 atoms): 24 to 30 s each on one H200.", "PBEsol single point, with a search for lower electronic states, in our DFT code, 7 runs (161 to 163 atoms): 17 to 27 s each on one H200.", "RPBE single point, with a search for lower electronic states, in our DFT code, 7 runs (161 to 163 atoms): 16 to 21 s each on one H200.", "r²SCAN vibrations in our DFT code, 8 runs (161 to 163 atoms): 14 to 517 s each on one H200.", "search for forms on a learned potential, 6 runs (161 to 163 atoms): 35 to 201 s each on 16 vCPUs (AMD EPYC, Intel Xeon).", "r²SCAN single points on proposed structures in our DFT code, 6 runs (161 to 163 atoms): 8 to 12 s each on one H200.", "r²SCAN relaxation in our DFT code, 7 runs (161 to 163 atoms): 8 to 17 s each on one H200."]}